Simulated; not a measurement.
{"series": "Ru clusters on TiN(111), with a full layer of NH in the places of the next N", "what_changes": "the number of atoms", "about": "These values are gathered from the members' own records, and the series may have further members that aren't given here. A pair of members is compared in the methods that have both. The methods disagree on it if two put it in opposite orders, each by more than any stated margin, and it's otherwise too close to tell if one is within that margin. Signs are counted likewise. A percentage is null where the mean size is within the margin. Agreement between methods doesn't show that they're right.", "quantities": [{"quantity": "heaped less flat, for the whole cluster (positive if flat is lower), in eV", "methods_and_checks": ["Slab DFT in our DFT code, on the lowest flat and heaped clusters that a search with learned potentials and DFT found. Each semilocal method relaxed those, and any hybrid's or VASP's values are single points. A positive binding is a gain. One that breaks or much stretches a bond of the slab counts as reacted, and is used only where no other was found, or where most clusters react. A cluster is heaped if an atom sits on top of others, or stands over 1.2 Å above one and clearly further from the slab, so an upright one counts. Any other is called flat, and can be tilted, puckered or even three-dimensional. Either may be a saddle. This method missed our own marks against measurements. In r²SCAN+rVV10, dimers' binding on metals had a median error of 47% (0.09 eV; always guessing the measured median gives 34%), too strong in 6 of 14, with the right sign in 10 of 11 changes over 0.1 eV. Lone atoms' binding, nearly all on metals, had a median error of 26% (0.53 eV; always guessing the measured median gives 15%), too strong in 21 of 26, with the right sign in 48 of 62 changes over 0.1 eV. Whether the flat cluster of six is the lower gave the observed wetting in 50 of 59 pairs, and wrongly said 'wets' in 9 and 'does not wet' in 0, while guessing that metals alone are wetted gets 50. No nitride, silica or passivated face was among these. The search can miss a form's lowest cluster, and the slab, its mesh or a sheet's cell can be too small. A search of twice the effort from another seed, on 25 random pairs whose surface mostly stays intact, ended over 0.1 eV lower for 8 of 129 structures and as much higher for 1 (by at most 1.2 eV, or 11% of that one's binding against free atoms). It found 6 forms that the first hadn't, and missed 3. With a denser mesh (and a metal one layer thicker) or a wider sheet, the binding per atom of 12 clusters of four against free atoms moved by at most 0.09 eV (2%). Heaped less flat moved by at most 0.11 eV (10% of its mean size), but for one case whose new search missed the lowest heap, by 2.0 eV."], "members": [{"member": "2 atoms", "note": "A reacted structure lies 2.8 eV lower in r²SCAN+rVV10. Its own record lists doubts.", "r²SCAN+rVV10": -0.49, "RPBE": -0.75, "PBEsol": -0.19}, {"member": "4 atoms", "note": "Its flat form's atoms differ in height by 0.9 Å, so that form isn't a level layer. A reacted structure lies 4.0 eV lower in r²SCAN+rVV10. In RPBE a structure is from another search. Its own record lists doubts.", "r²SCAN+rVV10": -2.19, "RPBE": -2.57, "PBEsol": -1.76}], "agreement": {"margin": 0.05, "all methods": {"on_each_member's_sign": {"agree": 2, "disagree": 0}, "on_each_pair's_order": {"agree": 1, "disagree": 0}}, "RPBE against r²SCAN+rVV10": {"on_each_member's_sign": {"agree": 2, "disagree": 0}, "on_each_pair's_order": {"agree": 1, "disagree": 0}, "mean_difference": -0.32, "mean_absolute_difference_as_percent_of_the_mean_size": 23.9, "mean_absolute_difference_in_changes_between_members_as_percent_of_their_mean_size": 7.1}, "PBEsol against r²SCAN+rVV10": {"on_each_member's_sign": {"agree": 2, "disagree": 0}, "on_each_pair's_order": {"agree": 1, "disagree": 0}, "mean_difference": 0.365, "mean_absolute_difference_as_percent_of_the_mean_size": 27.2, "mean_absolute_difference_in_changes_between_members_as_percent_of_their_mean_size": 7.6}}}, {"quantity": "binding of the last atom, against a lone adatom, in eV", "methods_and_checks": ["Slab DFT in our DFT code, on the lowest flat and heaped clusters that a search with learned potentials and DFT found. Each semilocal method relaxed those, and any hybrid's or VASP's values are single points. A positive binding is a gain. One that breaks or much stretches a bond of the slab counts as reacted, and is used only where no other was found, or where most clusters react. A cluster is heaped if an atom sits on top of others, or stands over 1.2 Å above one and clearly further from the slab, so an upright one counts. Any other is called flat, and can be tilted, puckered or even three-dimensional. Either may be a saddle. This method missed our own marks against measurements. In r²SCAN+rVV10, dimers' binding on metals had a median error of 47% (0.09 eV; always guessing the measured median gives 34%), too strong in 6 of 14, with the right sign in 10 of 11 changes over 0.1 eV. Lone atoms' binding, nearly all on metals, had a median error of 26% (0.53 eV; always guessing the measured median gives 15%), too strong in 21 of 26, with the right sign in 48 of 62 changes over 0.1 eV. Whether the flat cluster of six is the lower gave the observed wetting in 50 of 59 pairs, and wrongly said 'wets' in 9 and 'does not wet' in 0, while guessing that metals alone are wetted gets 50. No nitride, silica or passivated face was among these. The search can miss a form's lowest cluster, and the slab, its mesh or a sheet's cell can be too small. A search of twice the effort from another seed, on 25 random pairs whose surface mostly stays intact, ended over 0.1 eV lower for 8 of 129 structures and as much higher for 1 (by at most 1.2 eV, or 11% of that one's binding against free atoms). It found 6 forms that the first hadn't, and missed 3. With a denser mesh (and a metal one layer thicker) or a wider sheet, the binding per atom of 12 clusters of four against free atoms moved by at most 0.09 eV (2%). Heaped less flat moved by at most 0.11 eV (10% of its mean size), but for one case whose new search missed the lowest heap, by 2.0 eV."], "members": [{"member": "2 atoms", "note": "A reacted structure lies 2.8 eV lower in r²SCAN+rVV10. Its own record lists doubts.", "r²SCAN+rVV10": -0.25, "RPBE": -0.06, "PBEsol": -1.11}, {"member": "5 atoms", "note": "A reacted structure lies 3.7 eV lower in r²SCAN+rVV10. Its own record lists doubts.", "r²SCAN+rVV10": 1.43, "RPBE": 1.38, "PBEsol": 0.63}, {"member": "6 atoms", "note": "A reacted structure lies 4.0 eV lower in r²SCAN+rVV10. Its own record lists doubts.", "r²SCAN+rVV10": 1.77, "RPBE": 2.12, "PBEsol": 1.61}], "agreement": {"margin": 0.05, "all methods": {"on_each_member's_sign": {"agree": 3, "disagree": 0}, "on_each_pair's_order": {"agree": 3, "disagree": 0}}, "RPBE against r²SCAN+rVV10": {"on_each_member's_sign": {"agree": 3, "disagree": 0}, "on_each_pair's_order": {"agree": 3, "disagree": 0}, "mean_difference": 0.163, "mean_absolute_difference_as_percent_of_the_mean_size": 17.1, "mean_absolute_difference_in_changes_between_members_as_percent_of_their_mean_size": 19.8}, "PBEsol against r²SCAN+rVV10": {"on_each_member's_sign": {"agree": 3, "disagree": 0}, "on_each_pair's_order": {"agree": 3, "disagree": 0}, "mean_difference": -0.607, "mean_absolute_difference_as_percent_of_the_mean_size": 52.8, "mean_absolute_difference_in_changes_between_members_as_percent_of_their_mean_size": 34.7}}}, {"quantity": "energy per atom over the bulk metal, in eV", "methods_and_checks": ["Slab DFT in our DFT code, on the lowest flat and heaped clusters that a search with learned potentials and DFT found. Each semilocal method relaxed those, and any hybrid's or VASP's values are single points. A positive binding is a gain. One that breaks or much stretches a bond of the slab counts as reacted, and is used only where no other was found, or where most clusters react. A cluster is heaped if an atom sits on top of others, or stands over 1.2 Å above one and clearly further from the slab, so an upright one counts. Any other is called flat, and can be tilted, puckered or even three-dimensional. Either may be a saddle. This method missed our own marks against measurements. In r²SCAN+rVV10, dimers' binding on metals had a median error of 47% (0.09 eV; always guessing the measured median gives 34%), too strong in 6 of 14, with the right sign in 10 of 11 changes over 0.1 eV. Lone atoms' binding, nearly all on metals, had a median error of 26% (0.53 eV; always guessing the measured median gives 15%), too strong in 21 of 26, with the right sign in 48 of 62 changes over 0.1 eV. Whether the flat cluster of six is the lower gave the observed wetting in 50 of 59 pairs, and wrongly said 'wets' in 9 and 'does not wet' in 0, while guessing that metals alone are wetted gets 50. No nitride, silica or passivated face was among these. The search can miss a form's lowest cluster, and the slab, its mesh or a sheet's cell can be too small. A search of twice the effort from another seed, on 25 random pairs whose surface mostly stays intact, ended over 0.1 eV lower for 8 of 129 structures and as much higher for 1 (by at most 1.2 eV, or 11% of that one's binding against free atoms). It found 6 forms that the first hadn't, and missed 3. With a denser mesh (and a metal one layer thicker) or a wider sheet, the binding per atom of 12 clusters of four against free atoms moved by at most 0.09 eV (2%). Heaped less flat moved by at most 0.11 eV (10% of its mean size), but for one case whose new search missed the lowest heap, by 2.0 eV."], "members": [{"member": "2 atoms", "note": "A reacted structure lies 2.8 eV lower in r²SCAN+rVV10. Its own record lists doubts.", "r²SCAN+rVV10": 3.87, "RPBE": 3.53, "PBEsol": 3.87}, {"member": "4 atoms", "note": "Its flat form's atoms differ in height by 0.9 Å, so that form isn't a level layer. A reacted structure lies 4.0 eV lower in r²SCAN+rVV10. In RPBE a structure is from another search. Its own record lists doubts.", "r²SCAN+rVV10": 3.12, "RPBE": 2.83, "PBEsol": 3.03}, {"member": "5 atoms", "note": "A reacted structure lies 3.7 eV lower in r²SCAN+rVV10. Its own record lists doubts.", "r²SCAN+rVV10": 2.96, "RPBE": 2.69, "PBEsol": 2.96}, {"member": "6 atoms", "note": "A reacted structure lies 4.0 eV lower in r²SCAN+rVV10. Its own record lists doubts.", "r²SCAN+rVV10": 2.8, "RPBE": 2.47, "PBEsol": 2.75}], "agreement": {"margin": 0.04, "all methods": {"on_each_member's_sign": {"agree": 4, "disagree": 0}, "on_each_pair's_order": {"agree": 6, "disagree": 0}}, "RPBE against r²SCAN+rVV10": {"on_each_member's_sign": {"agree": 4, "disagree": 0}, "on_each_pair's_order": {"agree": 6, "disagree": 0}, "mean_difference": -0.307, "mean_absolute_difference_as_percent_of_the_mean_size": 9.6, "mean_absolute_difference_in_changes_between_members_as_percent_of_their_mean_size": 7.4}, "PBEsol against r²SCAN+rVV10": {"on_each_member's_sign": {"agree": 4, "disagree": 0}, "on_each_pair's_order": {"agree": 6, "disagree": 0}, "mean_difference": -0.035, "mean_absolute_difference_as_percent_of_the_mean_size": 1.1, "mean_absolute_difference_in_changes_between_members_as_percent_of_their_mean_size": 9.5}}}]}